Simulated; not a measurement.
{"formula": "Sr7Al4Sn9", "space_group": "Fmm2", "property": "Bader charges", "method": {"name": "r²SCAN, with Bader's analysis of the density", "program": "our DFT code", "known_error": "In our tests on over 100 crystals, our DFT code's and VASP's mean charges of an element differed by 0.01 e in the median, and by about 0.3 e at most, in perchlorates, where our DFT code's match a calculation with all the electrons."}, "notes": ["Sites are numbered by element in the order of the structure's list, and are given only where an element's atoms differ by 0.05 e or more.", "A Bader charge is not an oxidation state: in a salt it's usually smaller, and in an alloy it also counts how the atoms share the space.", "Our own script averages the atoms' charges, and gives any maximum of the density on a bond between two like atoms of a non-metal or metalloid to those atoms.", "Electrons between the atoms, as in an electride, count as an atom's unless the density has a maximum there.", "The values leave out spin–orbit coupling."], "caution": "The crystal's structure or ground state is in some doubt; see the notes after the results.", "structure": {"cell": {"a": 10.102, "b": 27.242, "c": 9.042}, "sites": [["Sr", "4a", 0, 0, 0], ["Sr", "8b", 0.25, 0.25, 0.1084], ["Sr", "16e", 0.2263, 0.1053, 0.3643], ["Al", "8c", 0, 0.0581, 0.6525], ["Al", "8c", 0, 0.1999, 0.8733], ["Sn", "4a", 0, 0, 0.3948], ["Sn", "8c", 0, 0.1345, 0.0881], ["Sn", "8c", 0, 0.154, 0.6231], ["Sn", "8c", 0, 0.2036, 0.3449], ["Sn", "8d", 0.217, 0, 0.6607]], "relaxed_in": "r²SCAN", "starting_structure": "a guess, made by putting other elements into a known structure and scaling its cell"}, "values": {"mean_charges_e": {"Sr": 1.37, "Al": 0.85, "Sn": -1.44}, "charges_of_unlike_sites_e": {"Sn1": -0.92, "Sn2": -1.42, "Sn3": -1.77, "Sn4": -1.33, "Sn5": -1.51}, "mean_basin_volumes_Å3": {"Sr": 22.1, "Al": 18.5, "Sn": 43.7}}, "ground_state": {"method": "r²SCAN", "program": "our DFT code", "energy_above_hull_meV_per_atom": 40, "magnetic_order": "none"}, "notes_on_the_results": {"notes": ["The remaining notes are on the crystal's structure and ground state.", "The crystal's relaxation moved far from the starting structure."]}, "run_times": {"this_property": ["Our DFT code, r²SCAN single point with Bader charges (20 atoms, 144 k-points): 34 s on 16 vCPUs (AMD EPYC)."]}}